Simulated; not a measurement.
{"material": "amorphous Si₆₉Ta₂₁Al₁₀ oxynitride with 20% N", "family": "silicate, aluminate and oxynitride glasses", "design": {"Al": 10, "Mg": 0, "Sr": 0, "La": 0, "Y": 0, "Sc": 0, "Ta": 21, "Ti": 0, "nitrogen": 20}, "nominal_atomic_percent": {"Si": 24.06, "Ta": 7.32, "Al": 3.49, "O": 52.11, "N": 13.03}, "method": "One small cell of this glass, which a learned potential quenched from the melt. r²SCAN in the DFT code relaxed the atoms without spin, in a cell whose volume the potential had set, and HSE06 was run on the result. A gap lies between a cell's highest filled and lowest empty levels at Γ, so tail and defect states count. The formation energy is from the elements' crystals and O₂ and N₂ molecules, with no correction. The quench is many orders of magnitude faster than any real melt's, and the glass has no hydrogen or pores, so a deposited film may be denser or lighter. This composition may crystallise, unmix or lose nitrogen when it is really melted.", "check_against_measurements": "None of these values has been checked against measurements.", "atoms_in_the_cell": {"Al": 3, "N": 11, "O": 43, "Si": 20, "Ta": 6}, "shows_crystalline_order": false, "formation_energy_ev_per_atom": -2.464, "r2scan_gap_ev": 3.267, "hse06_gap_ev": 4.267, "relaxation": {"converged": true, "steps": 8, "energy_change_ev": -0.219, "largest_force_left_ev_per_angstrom": 0.04}, "structure_from_the_learned_potential": {"cubic_cell_side_angstrom": 10.617, "positions_angstrom": {"Al": [[3.875, 5.259, 0.423], [3.971, 6.353, 3.553], [3.202, 1.293, 2.248]], "N": [[4.388, 10.47, 1.902], [8.807, 7.881, 0.562], [0.484, 8.55, 9.281], [2.368, 4.176, 0.179], [1.482, 0.875, 2.815], [10.119, 9.463, 2.719], [4.358, 5.087, 4.771], [6.081, 7.839, 1.416], [3.188, 1.49, 0.388], [7.498, 10.098, 2.28], [2.214, 1.395, 6.094]], "O": [[3.403, 6.526, 9.891], [9.516, 5.295, 3.812], [6.294, 7.472, 6.419], [7.597, 5.231, 1.93], [9.677, 0.26, 8.634], [6.039, 9.628, 4.698], [2.949, 2.523, 8.531], [1.245, 6.175, 4.806], [9.488, 1.314, 1.926], [0.733, 3.603, 4.532], [8.333, 7.57, 3.168], [7.234, 2.463, 1.387], [0.481, 10.59, 0.34], [9.979, 6.427, 6.594], [7.977, 0.42, 10.55], [5.101, 5.619, 7.498], [5.509, 3.612, 2.757], [0.755, 2.356, 9.686], [0.681, 6.493, 0.146], [5.777, 3.172, 5.374], [1.837, 7.088, 7.361], [4.141, 8.176, 7.944], [1.761, 0.108, 8.448], [3.712, 5.848, 1.993], [10.203, 4.34, 8.213], [8.767, 2.634, 9.438], [3.106, 9.296, 10.287], [6.309, 7.232, 9.191], [1.037, 5.123, 2.379], [4.328, 0.62, 7.538], [6.382, 9.67, 7.41], [10.327, 0.761, 4.999], [7.057, 5.704, 4.487], [7.0, 1.244, 8.289], [5.752, 4.785, 0.373], [7.796, 5.022, 7.095], [3.481, 2.431, 3.686], [0.539, 8.551, 5.543], [10.198, 4.251, 0.322], [4.326, 8.012, 3.656], [9.096, 6.493, 9.087], [5.294, 10.571, 9.826], [8.349, 9.161, 5.665]], "Si": [[0.802, 7.027, 6.146], [6.532, 3.923, 1.577], [8.64, 8.786, 2.049], [8.148, 5.973, 3.362], [0.436, 10.26, 9.342], [8.367, 1.104, 9.16], [4.66, 3.524, 4.156], [7.95, 0.944, 1.463], [9.21, 5.55, 7.719], [6.733, 9.015, 5.993], [0.161, 0.279, 1.906], [3.99, 10.582, 0.207], [10.098, 7.423, 10.085], [0.492, 5.059, 3.879], [5.418, 7.19, 7.82], [2.361, 2.635, 10.052], [0.98, 4.993, 0.768], [2.783, 1.16, 7.632], [5.7, 0.244, 8.277], [10.159, 3.404, 9.551]], "Ta": [[6.108, 4.983, 5.989], [2.568, 7.904, 9.048], [1.353, 1.816, 4.578], [9.897, 9.618, 4.706], [7.026, 6.834, 0.28], [5.556, 9.215, 2.796]]}}, "structure_relaxed_by_dft": {"cubic_cell_side_angstrom": 10.617, "positions_angstrom": {"Al": [[3.906, 5.217, 0.43], [3.969, 6.356, 3.529], [3.197, 1.296, 2.257]], "N": [[4.434, 10.498, 1.904], [8.818, 7.843, 0.572], [0.478, 8.579, 9.275], [2.381, 4.172, 0.168], [1.507, 0.842, 2.829], [10.125, 9.443, 2.729], [4.369, 5.128, 4.766], [6.13, 7.827, 1.398], [3.159, 1.474, 0.395], [7.499, 10.067, 2.269], [2.199, 1.404, 6.092]], "O": [[3.461, 6.491, 9.891], [9.531, 5.308, 3.814], [6.204, 7.478, 6.404], [7.602, 5.247, 1.934], [9.672, 0.302, 8.637], [5.98, 9.643, 4.668], [2.98, 2.534, 8.537], [1.279, 6.176, 4.805], [9.51, 1.299, 1.957], [0.757, 3.619, 4.485], [8.336, 7.577, 3.193], [7.248, 2.452, 1.431], [0.459, 10.61, 0.336], [9.99, 6.393, 6.58], [7.982, 0.419, 10.567], [5.069, 5.625, 7.522], [5.562, 3.615, 2.832], [0.753, 2.365, 9.681], [0.756, 6.516, 0.043], [5.708, 3.204, 5.453], [1.833, 7.055, 7.392], [4.115, 8.189, 7.985], [1.775, 0.134, 8.462], [3.716, 5.767, 2.004], [10.179, 4.327, 8.199], [8.749, 2.657, 9.484], [3.108, 9.258, 10.328], [6.329, 7.212, 9.19], [1.021, 5.208, 2.343], [4.34, 0.652, 7.498], [6.372, 9.682, 7.398], [10.312, 0.706, 4.982], [7.061, 5.69, 4.493], [6.996, 1.253, 8.304], [5.758, 4.733, 0.396], [7.767, 5.064, 7.106], [3.467, 2.466, 3.687], [0.521, 8.516, 5.543], [10.223, 4.284, 0.3], [4.37, 8.002, 3.531], [9.103, 6.489, 9.077], [5.27, 10.564, 9.804], [8.29, 9.136, 5.624]], "Si": [[0.816, 7.005, 6.163], [6.54, 3.911, 1.617], [8.655, 8.767, 2.047], [8.151, 5.968, 3.38], [0.431, 10.284, 9.33], [8.361, 1.125, 9.176], [4.637, 3.551, 4.177], [7.982, 0.945, 1.477], [9.198, 5.541, 7.711], [6.678, 9.019, 5.966], [0.189, 0.265, 1.914], [3.978, 10.577, 0.198], [10.106, 7.432, 10.049], [0.51, 5.084, 3.855], [5.385, 7.194, 7.859], [2.355, 2.635, 10.047], [1.006, 5.02, 0.73], [2.796, 1.183, 7.634], [5.694, 0.259, 8.267], [10.157, 3.412, 9.547]], "Ta": [[6.05, 5.01, 5.992], [2.558, 7.862, 9.103], [1.315, 1.81, 4.581], [9.866, 9.571, 4.693], [7.06, 6.803, 0.282], [5.574, 9.249, 2.769]]}}, "run_times": ["a learned potential's quench at 7 K/ps in LAMMPS, 4 melts to a run, 4 runs (396 to 402 atoms): 3,632 to 4,669 s each on 4 vCPUs (AMD EPYC).", "a learned potential's quench of 6 small cells in LAMMPS (83 atoms): 229 s on 4 vCPUs (AMD EPYC).", "r²SCAN relaxation, 6 runs (78 to 83 atoms): 28 to 48 s each on 16 vCPUs (AMD EPYC).", "r²SCAN single point, 6 runs (78 to 83 atoms): 5 to 16 s each on 16 vCPUs (AMD EPYC, Intel Xeon).", "HSE06 single point, 6 runs (78 to 83 atoms): 12 to 32 s each on 16 vCPUs (AMD EPYC, Intel Xeon)."]}